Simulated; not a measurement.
{"series": "Adsorption of compounds of Hf on hydroxylated monoclinic ZrO₂(-111), with 4.5 bridging OH per nm², beyond DFT", "what_changes": "the ligands", "about": "These values are gathered from the members' own records, and the series may have further members that aren't given here. A pair of members is compared in the methods that have both. The methods disagree on it if two put it in opposite orders, each by more than any stated margin, and it's otherwise too close to tell if one is within that margin. Signs are counted likewise. A percentage is null where the mean size is within the margin. Agreement between methods doesn't show that they're right.", "quantities": [{"quantity": "adsorption energy, in eV", "methods_and_checks": ["Plane-wave PAW DFT, with one adsorbate in a periodic slab's cell. A learned potential proposed the poses, r²SCAN+rVV10 relaxed the best, and the other functionals took its lowest structure, which they relaxed again on metals and left as it was elsewhere, so another form may be lower in them. Each value is for the lowest structure found in which the adsorbate stays whole, counted from the clean slab and the free adsorbate, and is negative for binding. A member that reacted in every start, or in effect in its lowest structure, is missing. Reactions weren't searched for and no barrier was calculated, so a member with no remark on a lower product may be only metastable too. Members can also differ in their cell, as each one's coverage shows, and unlike surfaces in their slab's thickness and in how fully they're ended. The methods beyond DFT are single points on r²SCAN+rVV10's structures. The RPA takes the whole slab and PBEsol's orbitals, and rSE adds renormalised single excitations. A CCSD(T)-corrected value is RPA+rSE's on the slab, or failing that r²SCAN+rVV10's, plus CCSD(T)'s difference from it on a capped cluster."], "members": [{"member": "HfCl4", "note": "0.8 per nm²; Hf bonded to the surface's O at 2.10 Å, hydrogen-bonded, with 1 Zr–O bond of the slab opened; in r²SCAN+rVV10 its class is unchecked against measurements; in RPA+rSE its class is unchecked against measurements", "RPA+rSE": -3.32, "RPA": -3.26, "r²SCAN+rVV10": -3.46, "rev-vdW-DF2": -2.94, "RPBE-D3": -2.65, "HSE06-D3": -3.88, "ωB97M-V": -3.7}, {"member": "Hf(NMe2)4", "note": "0.8 per nm²; Hf bonded to the surface's O at 2.16 Å, hydrogen-bonded, with 1 Zr–O bond of the slab opened; in r²SCAN+rVV10 its class is unchecked against measurements; in RPA+rSE its class is unchecked against measurements", "RPA+rSE": -3.11, "RPA": -2.61, "r²SCAN+rVV10": -2.99, "rev-vdW-DF2": -2.35, "RPBE-D3": -2.4, "HSE06-D3": -3.18, "ωB97M-V": -3.26}], "agreement": {"margin": 0.05, "all methods": {"on_each_member's_sign": {"agree": 2, "disagree": 0}, "on_each_pair's_order": {"agree": 1, "disagree": 0}}, "RPA against RPA+rSE": {"on_each_member's_sign": {"agree": 2, "disagree": 0}, "on_each_pair's_order": {"agree": 1, "disagree": 0}, "mean_difference": 0.28, "mean_absolute_difference_as_percent_of_the_mean_size": 8.7, "mean_absolute_difference_in_changes_between_members_as_percent_of_their_mean_size": 209.5}, "r²SCAN+rVV10 against RPA+rSE": {"on_each_member's_sign": {"agree": 2, "disagree": 0}, "on_each_pair's_order": {"agree": 1, "disagree": 0}, "mean_difference": -0.01, "mean_absolute_difference_as_percent_of_the_mean_size": 4.0, "mean_absolute_difference_in_changes_between_members_as_percent_of_their_mean_size": 123.8}, "rev-vdW-DF2 against RPA+rSE": {"on_each_member's_sign": {"agree": 2, "disagree": 0}, "on_each_pair's_order": {"agree": 1, "disagree": 0}, "mean_difference": 0.57, "mean_absolute_difference_as_percent_of_the_mean_size": 17.7, "mean_absolute_difference_in_changes_between_members_as_percent_of_their_mean_size": 181.0}, "RPBE-D3 against RPA+rSE": {"on_each_member's_sign": {"agree": 2, "disagree": 0}, "on_each_pair's_order": {"agree": 1, "disagree": 0}, "mean_difference": 0.69, "mean_absolute_difference_as_percent_of_the_mean_size": 21.5, "mean_absolute_difference_in_changes_between_members_as_percent_of_their_mean_size": 19.0}, "HSE06-D3 against RPA+rSE": {"on_each_member's_sign": {"agree": 2, "disagree": 0}, "on_each_pair's_order": {"agree": 1, "disagree": 0}, "mean_difference": -0.315, "mean_absolute_difference_as_percent_of_the_mean_size": 9.8, "mean_absolute_difference_in_changes_between_members_as_percent_of_their_mean_size": 233.3}, "ωB97M-V against RPA+rSE": {"on_each_member's_sign": {"agree": 2, "disagree": 0}, "on_each_pair's_order": {"agree": 1, "disagree": 0}, "mean_difference": -0.265, "mean_absolute_difference_as_percent_of_the_mean_size": 8.2, "mean_absolute_difference_in_changes_between_members_as_percent_of_their_mean_size": 109.5}}}]}